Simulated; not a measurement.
{"formula": "Gd2GeO4(CO3)", "space_group": "P-1", "property": "Bader charges", "method": {"name": "r²SCAN, with Bader's analysis of the density", "program": "our DFT code", "known_error": "In our tests on over 100 crystals, our DFT code's and VASP's mean charges of an element differed by 0.01 e in the median, and by about 0.3 e at most, in perchlorates, where our DFT code's match a calculation with all the electrons."}, "notes": ["Sites are numbered by element in the order of the structure's list, and are given only where an element's atoms differ by 0.05 e or more.", "A Bader charge is not an oxidation state: in a salt it's usually smaller, and in an alloy it also counts how the atoms share the space.", "Our own script averages the atoms' charges, and gives any maximum of the density on a bond between two like atoms of a non-metal or metalloid to those atoms.", "The remaining notes are on the crystal's structure and ground state.", "The gap in r²SCAN is typically 20 to 30% too narrow, by our tests.", "r²SCAN can choose the wrong magnetic order, or give one to a crystal that really has none."], "structure": {"cell": {"a": 6.635, "b": 6.755, "c": 6.827, "alpha": 96.85, "beta": 116.13, "gamma": 92.39}, "sites": [["Gd", "2i", 0.2432, 0.3304, 0.3143], ["Gd", "2i", 0.2508, 0.0877, 0.7984], ["Ge", "2i", 0.2388, 0.8398, 0.2576], ["C", "2i", 0.3059, 0.5896, 0.7696], ["O", "2i", 0.0326, 0.2524, 0.9447], ["O", "2i", 0.1612, 0.7142, 0.7551], ["O", "2i", 0.1626, 0.0244, 0.4156], ["O", "2i", 0.2356, 0.4064, 0.6692], ["O", "2i", 0.3783, 0.6613, 0.4144], ["O", "2i", 0.3929, 0.9788, 0.1595], ["O", "2i", 0.4823, 0.3549, 0.1222]], "relaxed_in": "r²SCAN", "starting_structure": "a guess, made by putting other elements into another crystal's structure, and relaxing or resizing it with learned potentials"}, "values": {"mean_charges_e": {"Gd": 2.26, "Ge": 2.44, "C": 2.38, "O": -1.33}, "charges_of_unlike_sites_e": {"O1": -1.34, "O2": -1.32, "O3": -1.37, "O4": -1.32, "O5": -1.33, "O6": -1.34, "O7": -1.32}, "mean_basin_volumes_Å3": {"Gd": 14.3, "Ge": 7.9, "C": 2.9, "O": 13.8}}, "ground_state": {"method": "r²SCAN", "program": "our DFT code", "energy_above_hull_meV_per_atom": 0, "magnetic_order": "antiferromagnetic"}, "run_times": {"this_property": ["Our DFT code, r²SCAN single point with Bader charges (22 atoms, 168 k-points, spin-polarised): 96 s on 16 vCPUs (AMD EPYC)."]}}